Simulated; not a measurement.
{"formula": "RaSrO2", "space_group": "R-3m", "property": "effective masses", "method": {"name": "r²SCAN without spin–orbit coupling or phonons, as the bare bands' conductivity masses, averaged over each edge's carriers at 300 K", "program": "The DFT code and BoltzTraP2 26.3.1", "known_error": "In our tests against HSE06 with spin–orbit coupling, r²SCAN's mean masses were 8% off for the electrons of 12 semiconductors and 13% off for the holes of nine, which were mostly too light."}, "notes": ["A carrier's mass is the harmonic mean over directions.", "The distance to the next band is the least at one k-point, among the states within 0.1 eV of the edge.", "Spin–orbit coupling on its heavy atoms can change the masses markedly.", "Coordinates of k are in the reciprocal axes of the conventional cell.", "The remaining notes are on the crystal's structure and ground state.", "Nearly all the compounds of Ra from which the hull is built are copies of like elements' compounds, so a missing competing phase is likelier than usual.", "The gap in r²SCAN is typically 20 to 30% too narrow, by our tests.", "With spin–orbit coupling a gap in r²SCAN is usually too narrow, so it needn't be nearer the real one than the gap without."], "structure": {"cell": {"a": 3.834, "c": 19.02}, "sites": [["Ra", "3a", 0, 0, 0], ["Sr", "3b", 0, 0, 0.5], ["O", "6c", 0, 0, 0.2424]], "relaxed_in": "r²SCAN", "starting_structure": "a guess, made by putting other elements into another crystal's structure, with its cell estimated from like compounds, by learned potentials and a fit to DFT's volumes"}, "values": {"electron_mass_mₑ": 0.52, "electron_masses_by_direction_mₑ": {"in the ab plane": 0.5, "along c": 0.58}, "electron_density_of_states_mass_mₑ": 1.2, "effective_density_of_conduction_states_at_300_K_per_cm3": 3.4e+19, "conduction_bottom_at": "zone-boundary point k = (0, 0.5, 1)", "distance_to_the_next_conduction_band_eV": 3.18, "hole_mass_mₑ": 2.2, "hole_masses_by_direction_mₑ": {"in the ab plane": 2.1, "along c": 2.6}, "hole_density_of_states_mass_mₑ": 7.0, "effective_density_of_valence_states_at_300_K_per_cm3": 4.6e+20, "valence_top_at": "zone-boundary point k = (0, 0.5, 1)", "distance_to_the_next_valence_band_eV": 0.03}, "ground_state": {"method": "r²SCAN", "program": "dft", "energy_above_hull_meV_per_atom": 49, "magnetic_order": "none"}, "run_times": {"this_property": ["r²SCAN single point with band energies, 5 runs (4 atoms, 108 k-points): from 6 s (bands at 88 k-points) to 17 s (bands at 320 k-points) on 4 vCPUs (Intel Xeon), summing to 59 s.", "BoltzTraP2, band interpolation and Boltzmann transport (4 atoms, 4 bands, 609 irreducible k-points): 10 s on 4 vCPUs (AMD EPYC).", "Together these used 4.6 vCPU-minutes."]}}